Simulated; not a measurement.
{"formula": "YRh4Ga2", "space_group": "Pnma", "property": "plasma frequency and Fermi velocity", "method": {"name": "r²SCAN", "program": "The DFT code and BoltzTraP2 26.3.1", "known_error": "In our tests on 28 metals, its plasma frequencies missed the measured ones by 13% in the median and were mostly too high, most of all in the magnets Fe and FeSn, at 1.7 and 2.6 times the measured."}, "notes": ["BoltzTraP2 interpolated the bands from 580 irreducible k-points. The sums over the Fermi surface are at 300 K, without spin–orbit coupling. The plasma frequency is Drude's, unscreened. All electrons are taken to have one mean free path λ, which isn't calculated. Correlations that make electrons heavier are left out."], "values": {"plasma_frequency_eV": 2.39, "rms_fermi_velocity_1e5_m_per_s": 2.64, "resistivity_times_mean_free_path_1e-16_ohm_m2": 24.6, "lowest_plasma_frequency_eV": 2.07, "highest_plasma_frequency_eV": 2.71, "resistivity_times_mean_free_path_along_best_axis_1e-16_ohm_m2": 19.0, "resistivity_times_mean_free_path_along_worst_axis_1e-16_ohm_m2": 33.0}, "structure": {"cell": {"a": 11.247, "b": 4.219, "c": 9.184}, "sites": [["Y", "4c", 0.1736, 0.25, 0.1458], ["Rh", "4c", 0.0011, 0.25, 0.879], ["Rh", "4c", 0.1579, 0.25, 0.4989], ["Rh", "4c", 0.2259, 0.25, 0.7989], ["Rh", "4c", 0.4387, 0.25, 0.1663], ["Ga", "4c", 0.3657, 0.25, 0.4117], ["Ga", "4c", 0.4383, 0.25, 0.8874]], "relaxed_in": "r²SCAN", "starting_structure": "a guess, made by putting other elements into another crystal's structure, and relaxing or resizing it with learned potentials"}, "ground_state": {"method": "r²SCAN", "program": "dft", "energy_above_hull_meV_per_atom": 0, "magnetic_order": "none"}, "notes_on_the_results": {"notes": ["The plasma frequency is 2.71 eV along b, 2.36 along c and 2.07 along a, with a root mean square of 2.39. On their own k-mesh, these sums have 0.49 states per eV and atom at the Fermi level.", "The resistivity times λ is 19.0 × 10⁻¹⁶ Ω m² along b, 25.5 along c and 33.0 along a, with a harmonic mean of 24.6."]}, "run_times": {"this_property": ["r²SCAN single point with band energies, 8 runs (28 atoms, 120 k-points): from 36 s (bands at 46 k-points) to 4.3 min (bands at 320 k-points) on 16 vCPUs (Intel Xeon), summing to 18 min.", "BoltzTraP2, band interpolation and Boltzmann transport, 4 runs (28 atoms): from 2 s (14 bands, 46 irreducible k-points) to 6 s (16 bands, 580 irreducible k-points) on 4 vCPUs (AMD EPYC), summing to 15 s.", "Together these used 4.9 vCPU-hours."]}}